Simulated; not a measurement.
{"formula": "Mg2AlO2(BO3)", "space_group": "Pbam", "property": "Bader charges", "method": {"name": "r²SCAN, with Bader's analysis of the density", "program": "our DFT code", "known_error": "In our tests on over 100 crystals, our DFT code's and VASP's mean charges of an element differed by 0.01 e in the median, and by about 0.3 e at most, in perchlorates, where our DFT code's match a calculation with all the electrons."}, "notes": ["A Bader charge is not an oxidation state: in a salt it's usually smaller, and in an alloy it also counts how the atoms share the space.", "Our own script averages the atoms' charges, and gives any maximum of the density on a bond between two like atoms of a non-metal or metalloid to those atoms.", "The remaining notes are on the crystal's structure and ground state.", "The gap in r²SCAN is typically 20 to 30% too narrow, by our tests."], "values": {"mean_charges_e": {"Mg": 1.75, "Al": 2.58, "B": 2.42, "O": -1.7}, "mean_basin_volumes_Å3": {"Mg": 4.4, "Al": 3.3, "B": 1.5, "O": 13.4}}, "structure": {"cell": {"a": 9.192, "b": 12.071, "c": 2.899}, "sites": [["Mg", "2a", 0, 0, 0], ["Mg", "2d", 0, 0.5, 0.5], ["Mg", "4g", 0.0014, 0.2794, 0], ["Al", "4h", 0.2392, 0.8857, 0.5], ["B", "4h", 0.2316, 0.14, 0.5], ["O", "4g", 0.1149, 0.8573, 0], ["O", "4g", 0.1261, 0.4232, 0], ["O", "4h", 0.12, 0.6418, 0.5], ["O", "4h", 0.1545, 0.0412, 0.5], ["O", "4h", 0.1574, 0.24, 0.5]], "relaxed_in": "r²SCAN", "starting_structure": "a guess, made by putting other elements into another crystal's structure, and relaxing or resizing it with learned potentials"}, "ground_state": {"method": "r²SCAN", "program": "our DFT code", "energy_above_hull_meV_per_atom": 3, "magnetic_order": "none"}, "run_times": {"this_property": ["Our DFT code, r²SCAN single point with Bader charges (36 atoms, 120 k-points): 16 s on 16 vCPUs (AMD EPYC)."]}}